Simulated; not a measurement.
{"material": "F-43m LiAlSi(110) on P4₂/nmc HfO₂(100)", "family": "junctions of semiconductors and insulators", "design": {"substrate": "HfO2 P4_2/nmc", "film": "LiAlSi", "fit": 1}, "method": "One abrupt interface between two stoichiometric slabs in vacuum, at 0 K, with the film strained to the substrate. Indices are on the axes of each space group's standard setting. Each crystal was relaxed beforehand in r²SCAN+rVV10 in VASP. The learned potential PET-MAD ranked its faces and endings, and with D3 chose the arrangement, and but for magnetic metals and some other magnets set the film's thinning and inner displacements and each slab's far face, which DFT holds as they are. r²SCAN+rVV10 in our DFT code (PAW, 480 eV, dipole correction) relaxed up to 6 Å on each side of the interface, and the same atoms of each slab alone, for up to three pairs of endings. The values are those of the pair with the highest work of separation less the cost of its two cuts, which is the potential's less what the bare slabs gain in DFT. Band edges are those of the unstrained bulk crystals in HSE06, plus any spin–orbit shift from r²SCAN in VASP, lined up by the atoms' potentials in each slab's middle, and followed to the interface along any field there.", "check_against_measurements": {"summary": "The valence offsets were compared with published measurements on 103 pairs, whatever face was measured, and the conduction offsets on 40, many of them derived from measured gaps. They were 0.91 and 0.93 eV off (root mean square). Half of the valence offsets were within 0.38 eV, but 19 missed by over 1 eV, and the worst by 3.9 eV. Sorted afterwards, those with a face that is said to be made neutral by a partly filled plane, or with a warning of a field, did no better than predicting no change, and those with a gap of over 6 eV were about 1.2 eV off. The work and the dipole are unchecked. About a fifth of the library was added after this comparison: most of its magnets, ordered alloys and semimetals, every crystal of over 24 atoms, and those with Pr, Nd or a noble gas.", "properties": {"valence offset": {"bar": "missed, with a mean error in a change of 0.92 eV, against a bar of 0.35 and 1.76 for predicting no change", "least_change_taken_as_resolved": "0.95 eV"}, "conduction offset": {"bar": "missed, with a mean error in a change of 0.70 eV, against a bar of 0.35 and 1.42 for predicting no change", "least_change_taken_as_resolved": "0.95 eV"}}}, "known_limit": "Our DFT code often warns that a k-mesh, which is shifted off Γ, lacks the crystal's symmetry. For 107 bulk crystals with that warning, the HSE06 gaps were within 0.1 eV of VASP's. Its effect on the slabs is untested.", "warnings": ["Nothing tests how far the two crystals would react in time, or whether this interface could be grown. Other faces, endings or oxygen contents can give very different values."], "caution": "Some of these results are doubtful; see the notes after them.", "substrate": {"formula": "HfO2", "space_group": "P4_2/nmc", "lattice_lengths_A": [3.564, 3.564, 5.152], "face": "(100)", "cells_in_the_ending": 1, "outer_planes_before_relaxing": "HfO₂, HfO₂ at 1.8 Å", "on_the_relaxed_bare_face": "each element's outermost atom lies at a depth of 0.0 Å for O and 0.3 Å for Hf", "hse06_gap_eV": 6.3, "r2scan_rvv10_gap_without_spin_orbit_coupling_eV": 5.16, "spin_orbit_coupling_included": true, "bare_ionisation_energy_eV": 7.19, "bare_electron_affinity_eV": 0.88}, "film": {"formula": "LiAlSi", "space_group": "F-43m", "lattice_lengths_A": [5.909, 5.909, 5.909], "face": "(110)", "cells_in_the_ending": 1, "outer_planes_before_relaxing": "LiAlSi, LiAlSi at 2.1 Å", "on_the_relaxed_bare_face": "each element's outermost atom lies at a depth of 0.0 Å for Li, 0.3 Å for Si and 0.8 Å for Al", "note": "The lattice lengths are the unstrained crystal's, and the bare levels the strained film's.", "hse06_gap_eV": 0.46, "r2scan_rvv10_gap_without_spin_orbit_coupling_eV": 0.27, "spin_orbit_coupling_included": false, "bare_ionisation_energy_eV": 4.03, "bare_electron_affinity_eV": 3.57}, "fit": "3 cells of LiAlSi(110) on 4 of HfO₂(100), with [1-1-2] along [010], in 73.5 Å² and 231 atoms; the film is strained by +0.7% and −1.5% in the plane and +0.3% along its normal", "values": {"valence_offset_eV": 4.47, "conduction_offset_eV": -1.37, "work_of_separation_J_per_m2": 1.28, "shortest_distance_across_A": 1.85, "interface_dipole_eV": 1.32, "alignment": "straddling (type I), with the lower conduction edge in LiAlSi and the higher valence edge in LiAlSi"}, "standard_errors": {}, "definitions": {"valence_offset_eV": "The film's valence edge less the substrate's.", "conduction_offset_eV": "The film's conduction edge less the substrate's.", "work_of_separation_J_per_m2": "The energy to part the interface into two relaxed slabs, with the film still strained.", "shortest_distance_across_A": "The shortest distance between an atom of the substrate and one of the film.", "interface_dipole_eV": "How far joining raises the film's levels against the substrate's, from where a common vacuum level puts them."}, "search": ["the learned potential PET-MAD, with D3's dispersion, relaxed 32 placings, and has a work of separation of 1.44 J/m² for this one", "HfO₂ ends, before relaxing and in one cell of its face, in HfO₂, HfO₂ at 1.8 Å", "LiAlSi ends, before relaxing and in one cell of its face, in LiAlSi, LiAlSi at 2.1 Å"], "other_endings": [], "bonding": "shortest distance across 1.85 Å (Al–O, the film's atom first); contacts within 1.17 times their covalent radii and 0.7 Å of both atoms' shortest: Al–O 2.7 per nm² at 1.85–1.87 Å, Li–O 9.5 per nm² at 1.89–2.10 Å, Si–Hf 5.4 per nm² at 2.79–3.32 Å, Al–Hf 1.4 per nm² at 3.16 Å", "structure": {"cell_A": [[7.128, 0.0, 0.0], [0.0, 10.305, 0.0], [0.0, 0.0, 56.0]], "symbols": "Hf O O Hf O O Hf O O Hf O O Hf O O Hf O O Hf O O Hf O O Hf O O Hf O O Hf O O Hf O O Hf O O Hf O O Hf O O Hf O O Hf O O Hf O O Hf O O Hf O O Hf O O Hf O O Hf O O Hf O O Hf O O Hf O O Hf O O Hf O O Hf O O Hf O O Hf O O Hf O O Hf O O Hf O O Hf O O Hf O O Hf O O Hf O O Hf O O Hf O O Hf O O Hf O O Hf O O Hf O O Li Al Si Li Al Si Li Al Si Li Al Si Li Al Si Li Al Si Li Al Si Li Al Si Li Al Si Li Al Si Li Al Si Li Al Si Li Al Si Li Al Si Li Al Si Li Al Si Li Al Si Li Al Si Li Al Si Li Al Si Li Al Si Li Al Si Li Al Si Li Al Si Li Al Si Li Al Si Li Al Si Li Al Si Li Al Si Li Al Si Li Al Si Li Al Si Li Al Si", "substrate_atoms": 132, "positions_from_the_learned_potential_A": [[7.13, 2.05, 7.52], [1.78, 0.91, 7.18], [1.78, 3.34, 7.24], [1.78, 9.83, 8.78], [0.0, 0.69, 9.03], [7.13, 3.31, 9.08], [0.0, 2.52, 11.01], [1.78, 1.57, 11.0], [1.78, 4.14, 10.84], [1.78, 0.0, 12.68], [0.0, 1.04, 12.68], [0.0, 3.61, 12.68], [0.0, 2.58, 14.46], [1.78, 1.54, 14.46], [1.78, 4.11, 14.46], [1.78, 0.0, 16.25], [0.0, 1.04, 16.25], [0.0, 3.61, 16.25], [0.0, 2.58, 18.03], [1.78, 1.54, 18.03], [1.78, 4.11, 18.03], [1.78, 0.0, 19.81], [0.0, 1.04, 19.81], [0.0, 3.61, 19.81], [7.11, 2.59, 21.54], [1.71, 1.44, 21.83], [1.74, 4.01, 21.51], [1.73, 10.13, 23.39], [6.81, 0.9, 23.82], [0.4, 3.62, 23.68], [0.12, 2.31, 25.3], [1.8, 1.19, 24.96], [1.89, 3.4, 26.15], [7.13, 7.2, 7.52], [1.78, 6.06, 7.18], [1.78, 8.49, 7.24], [1.78, 4.68, 8.78], [0.0, 5.85, 9.03], [7.13, 8.47, 9.08], [0.0, 7.67, 11.01], [1.78, 6.72, 11.0], [1.78, 9.29, 10.84], [1.78, 5.15, 12.68], [0.0, 6.19, 12.68], [0.0, 8.77, 12.68], [0.0, 7.73, 14.46], [1.78, 6.69, 14.46], [1.78, 9.27, 14.46], [1.78, 5.15, 16.25], [0.0, 6.19, 16.25], [0.0, 8.77, 16.25], [0.0, 7.73, 18.03], [1.78, 6.69, 18.03], [1.78, 9.27, 18.03], [1.78, 5.15, 19.81], [0.0, 6.19, 19.81], [0.0, 8.77, 19.81], [7.13, 7.66, 21.52], [1.87, 6.58, 21.73], [1.76, 9.19, 21.53], [1.88, 5.11, 23.25], [7.01, 6.18, 23.22], [0.05, 8.74, 23.32], [0.03, 7.46, 24.94], [1.71, 6.17, 25.01], [1.78, 8.76, 25.15], [3.56, 2.05, 7.52], [5.35, 0.91, 7.18], [5.35, 3.34, 7.24], [5.35, 9.83, 8.78], [3.57, 0.69, 9.03], [3.56, 3.31, 9.08], [3.57, 2.52, 11.01], [5.35, 1.57, 11.0], [5.34, 4.14, 10.84], [5.35, 0.0, 12.68], [3.56, 1.04, 12.68], [3.56, 3.61, 12.68], [3.56, 2.58, 14.46], [5.35, 1.54, 14.46], [5.35, 4.11, 14.46], [5.35, 0.0, 16.25], [3.56, 1.04, 16.25], [3.56, 3.61, 16.25], [3.56, 2.58, 18.03], [5.35, 1.54, 18.03], [5.35, 4.11, 18.03], [5.35, 0.0, 19.81], [3.56, 1.04, 19.81], [3.56, 3.61, 19.81], [3.55, 2.5, 21.63], [5.37, 1.61, 21.45], [5.45, 4.12, 21.78], [5.25, 9.91, 23.59], [3.74, 0.99, 23.38], [3.29, 3.57, 23.48], [3.53, 2.27, 25.17], [4.15, 0.49, 26.0], [5.39, 3.02, 24.71], [3.56, 7.2, 7.52], [5.35, 6.06, 7.18], [5.35, 8.49, 7.24], [5.35, 4.68, 8.78], [3.57, 5.85, 9.03], [3.56, 8.47, 9.08], [3.57, 7.67, 11.01], [5.35, 6.72, 11.0], [5.34, 9.29, 10.84], [5.35, 5.15, 12.68], [3.56, 6.19, 12.68], [3.56, 8.77, 12.68], [3.56, 7.73, 14.46], [5.35, 6.69, 14.46], [5.35, 9.27, 14.46], [5.35, 5.15, 16.25], [3.56, 6.19, 16.25], [3.56, 8.77, 16.25], [3.56, 7.73, 18.03], [5.35, 6.69, 18.03], [5.35, 9.27, 18.03], [5.35, 5.15, 19.81], [3.56, 6.19, 19.81], [3.56, 8.77, 19.81], [3.61, 7.73, 21.49], [5.33, 6.76, 21.37], [5.31, 9.28, 21.67], [5.5, 4.8, 23.73], [3.85, 6.09, 23.64], [3.42, 8.72, 23.34], [3.37, 7.5, 25.06], [6.15, 5.76, 25.57], [5.28, 8.37, 25.04], [2.84, 9.15, 48.82], [0.61, 7.59, 48.02], [0.34, 9.96, 48.56], [6.21, 9.07, 46.36], [1.43, 0.49, 46.45], [6.19, 6.49, 46.41], [2.68, 9.08, 44.31], [5.05, 0.52, 44.32], [0.3, 9.96, 44.3], [6.24, 9.08, 42.23], [3.85, 7.38, 42.23], [3.85, 9.95, 42.23], [2.68, 9.08, 40.14], [5.04, 0.51, 40.14], [0.29, 9.95, 40.14], [6.24, 9.08, 38.04], [3.85, 7.38, 38.04], [3.85, 9.95, 38.04], [2.68, 9.08, 35.95], [0.28, 7.38, 35.95], [0.29, 9.95, 35.95], [6.24, 9.08, 33.85], [1.47, 0.51, 33.85], [6.23, 6.52, 33.85], [2.65, 9.11, 31.73], [5.01, 0.52, 31.72], [0.27, 9.96, 31.79], [6.13, 9.17, 29.7], [3.89, 7.41, 29.72], [3.76, 9.94, 29.64], [2.3, 10.17, 26.34], [4.99, 0.57, 27.59], [0.13, 10.03, 27.59], [5.21, 5.71, 48.82], [2.99, 4.16, 48.02], [2.72, 6.52, 48.56], [1.46, 5.63, 46.36], [3.81, 7.36, 46.45], [1.44, 3.06, 46.41], [5.06, 5.65, 44.31], [0.29, 7.39, 44.32], [2.67, 6.52, 44.3], [1.49, 5.65, 42.23], [6.23, 3.95, 42.23], [6.23, 6.52, 42.23], [5.05, 5.65, 40.14], [0.28, 7.38, 40.14], [2.66, 6.52, 40.14], [1.49, 5.65, 38.04], [6.23, 3.95, 38.04], [6.23, 6.52, 38.04], [5.05, 5.65, 35.95], [2.66, 3.95, 35.95], [2.66, 6.52, 35.95], [1.49, 5.65, 33.85], [3.85, 7.38, 33.85], [1.48, 3.08, 33.85], [5.08, 5.65, 31.74], [0.31, 7.4, 31.76], [2.69, 6.52, 31.81], [1.57, 5.59, 29.69], [6.27, 3.95, 29.68], [6.27, 6.53, 29.69], [5.3, 5.67, 27.23], [0.72, 7.73, 28.16], [2.85, 6.55, 27.68], [0.46, 2.28, 48.82], [5.36, 0.72, 48.02], [5.09, 3.09, 48.56], [3.84, 2.2, 46.36], [6.18, 3.92, 46.45], [3.81, 9.93, 46.41], [0.3, 2.21, 44.31], [2.67, 3.95, 44.32], [5.05, 3.09, 44.3], [3.86, 2.21, 42.23], [1.47, 0.51, 42.23], [1.48, 3.08, 42.23], [0.3, 2.21, 40.14], [2.66, 3.95, 40.14], [5.04, 3.08, 40.14], [3.86, 2.21, 38.04], [1.47, 0.51, 38.04], [1.48, 3.08, 38.04], [0.3, 2.21, 35.95], [5.04, 0.51, 35.95], [5.04, 3.08, 35.95], [3.86, 2.21, 33.85], [6.23, 3.95, 33.85], [3.85, 9.95, 33.85], [0.32, 2.21, 31.73], [2.67, 3.93, 31.74], [5.06, 3.1, 31.8], [3.92, 2.2, 29.67], [1.4, 0.51, 29.6], [1.5, 3.06, 29.66], [0.79, 5.09, 26.33], [2.82, 3.95, 27.67], [5.26, 3.05, 27.63]], "relaxed_positions_A": [[7.13, 2.05, 7.52], [1.78, 0.91, 7.18], [1.78, 3.34, 7.24], [1.78, 9.83, 8.78], [0.0, 0.69, 9.03], [7.13, 3.31, 9.08], [0.0, 2.52, 11.01], [1.78, 1.57, 11.0], [1.78, 4.14, 10.84], [1.78, 0.0, 12.68], [0.0, 1.04, 12.68], [0.0, 3.61, 12.68], [0.0, 2.58, 14.46], [1.78, 1.54, 14.46], [1.78, 4.11, 14.46], [1.78, 0.0, 16.25], [0.0, 1.04, 16.25], [0.0, 3.61, 16.25], [0.0, 2.58, 18.03], [1.78, 1.54, 18.03], [1.78, 4.11, 18.03], [1.78, 0.0, 19.81], [0.0, 1.04, 19.81], [0.0, 3.61, 19.81], [7.1, 2.62, 21.6], [1.7, 1.46, 21.79], [1.76, 4.03, 21.49], [1.72, 10.16, 23.39], [6.85, 0.93, 23.74], [0.4, 3.63, 23.62], [0.13, 2.3, 25.31], [1.84, 1.2, 24.96], [1.84, 3.42, 26.1], [7.13, 7.2, 7.52], [1.78, 6.06, 7.18], [1.78, 8.49, 7.24], [1.78, 4.68, 8.78], [0.0, 5.85, 9.03], [7.13, 8.47, 9.08], [0.0, 7.67, 11.01], [1.78, 6.72, 11.0], [1.78, 9.29, 10.84], [1.78, 5.15, 12.68], [0.0, 6.19, 12.68], [0.0, 8.77, 12.68], [0.0, 7.73, 14.46], [1.78, 6.69, 14.46], [1.78, 9.27, 14.46], [1.78, 5.15, 16.25], [0.0, 6.19, 16.25], [0.0, 8.77, 16.25], [0.0, 7.73, 18.03], [1.78, 6.69, 18.03], [1.78, 9.27, 18.03], [1.78, 5.15, 19.81], [0.0, 6.19, 19.81], [0.0, 8.77, 19.81], [7.12, 7.69, 21.56], [1.87, 6.62, 21.7], [1.75, 9.21, 21.53], [1.85, 5.13, 23.23], [7.01, 6.2, 23.18], [0.04, 8.76, 23.35], [0.02, 7.49, 24.97], [1.69, 6.18, 24.97], [1.8, 8.78, 25.14], [3.56, 2.05, 7.52], [5.35, 0.91, 7.18], [5.35, 3.34, 7.24], [5.35, 9.83, 8.78], [3.57, 0.69, 9.03], [3.56, 3.31, 9.08], [3.57, 2.52, 11.01], [5.35, 1.57, 11.0], [5.34, 4.14, 10.84], [5.35, 0.0, 12.68], [3.56, 1.04, 12.68], [3.56, 3.61, 12.68], [3.56, 2.58, 14.46], [5.35, 1.54, 14.46], [5.35, 4.11, 14.46], [5.35, 0.0, 16.25], [3.56, 1.04, 16.25], [3.56, 3.61, 16.25], [3.56, 2.58, 18.03], [5.35, 1.54, 18.03], [5.35, 4.11, 18.03], [5.35, 0.0, 19.81], [3.56, 1.04, 19.81], [3.56, 3.61, 19.81], [3.55, 2.51, 21.66], [5.37, 1.66, 21.39], [5.44, 4.16, 21.75], [5.23, 9.95, 23.68], [3.73, 1.02, 23.29], [3.28, 3.61, 23.49], [3.55, 2.32, 25.15], [4.29, 0.45, 25.76], [5.42, 2.99, 24.59], [3.56, 7.2, 7.52], [5.35, 6.06, 7.18], [5.35, 8.49, 7.24], [5.35, 4.68, 8.78], [3.57, 5.85, 9.03], [3.56, 8.47, 9.08], [3.57, 7.67, 11.01], [5.35, 6.72, 11.0], [5.34, 9.29, 10.84], [5.35, 5.15, 12.68], [3.56, 6.19, 12.68], [3.56, 8.77, 12.68], [3.56, 7.73, 14.46], [5.35, 6.69, 14.46], [5.35, 9.27, 14.46], [5.35, 5.15, 16.25], [3.56, 6.19, 16.25], [3.56, 8.77, 16.25], [3.56, 7.73, 18.03], [5.35, 6.69, 18.03], [5.35, 9.27, 18.03], [5.35, 5.15, 19.81], [3.56, 6.19, 19.81], [3.56, 8.77, 19.81], [3.62, 7.76, 21.53], [5.33, 6.8, 21.33], [5.31, 9.32, 21.69], [5.5, 4.83, 23.72], [3.83, 6.12, 23.56], [3.42, 8.76, 23.34], [3.35, 7.48, 25.05], [6.13, 5.74, 25.52], [5.27, 8.32, 25.03], [2.81, 9.16, 48.76], [0.59, 7.61, 47.96], [0.32, 9.97, 48.5], [6.19, 9.08, 46.3], [1.41, 0.5, 46.39], [6.16, 6.51, 46.35], [2.65, 9.1, 44.25], [5.02, 0.53, 44.26], [0.27, 9.97, 44.24], [6.22, 9.1, 42.17], [3.82, 7.4, 42.17], [3.83, 9.97, 42.17], [2.65, 9.1, 40.08], [5.01, 0.53, 40.08], [0.26, 9.97, 40.07], [6.22, 9.1, 37.98], [3.82, 7.4, 37.98], [3.83, 9.97, 37.98], [2.65, 9.1, 35.89], [0.26, 7.4, 35.89], [0.26, 9.97, 35.88], [6.22, 9.1, 33.79], [1.45, 0.53, 33.79], [6.2, 6.53, 33.79], [2.63, 9.12, 31.67], [4.97, 0.53, 31.65], [0.23, 9.97, 31.69], [6.07, 9.2, 29.61], [3.85, 7.44, 29.69], [3.7, 9.94, 29.49], [2.35, 10.17, 26.32], [4.97, 0.54, 27.48], [0.11, 10.06, 27.45], [5.19, 5.73, 48.76], [2.96, 4.17, 47.96], [2.69, 6.54, 48.5], [1.43, 5.65, 46.3], [3.78, 7.37, 46.39], [1.41, 3.07, 46.35], [5.03, 5.66, 44.25], [0.27, 7.4, 44.26], [2.65, 6.54, 44.24], [1.46, 5.66, 42.17], [6.2, 3.96, 42.17], [6.2, 6.53, 42.17], [5.03, 5.66, 40.08], [0.26, 7.4, 40.08], [2.64, 6.53, 40.07], [1.46, 5.66, 37.98], [6.2, 3.96, 37.98], [6.2, 6.53, 37.98], [5.03, 5.66, 35.89], [2.64, 3.96, 35.89], [2.64, 6.53, 35.88], [1.46, 5.66, 33.79], [3.82, 7.4, 33.79], [1.45, 3.1, 33.79], [5.05, 5.66, 31.7], [0.28, 7.41, 31.72], [2.66, 6.53, 31.73], [1.51, 5.59, 29.66], [6.23, 3.94, 29.61], [6.23, 6.54, 29.59], [5.27, 5.66, 27.2], [0.65, 7.72, 28.06], [2.8, 6.55, 27.62], [0.43, 2.29, 48.76], [5.34, 0.74, 47.96], [5.07, 3.1, 48.5], [3.81, 2.21, 46.3], [6.16, 3.94, 46.39], [3.79, 9.94, 46.35], [0.28, 2.23, 44.25], [2.64, 3.97, 44.26], [5.02, 3.1, 44.24], [3.84, 2.23, 42.17], [1.45, 0.53, 42.17], [1.45, 3.1, 42.17], [0.27, 2.23, 40.08], [2.64, 3.96, 40.08], [5.01, 3.1, 40.07], [3.84, 2.23, 37.98], [1.45, 0.53, 37.98], [1.45, 3.1, 37.98], [0.27, 2.23, 35.89], [5.01, 0.53, 35.89], [5.01, 3.1, 35.88], [3.84, 2.23, 33.79], [6.2, 3.96, 33.79], [3.83, 9.97, 33.79], [0.29, 2.22, 31.7], [2.64, 3.94, 31.69], [5.03, 3.1, 31.7], [3.89, 2.18, 29.6], [1.37, 0.5, 29.56], [1.46, 3.05, 29.57], [0.76, 5.1, 26.32], [2.77, 3.96, 27.63], [5.2, 3.03, 27.5]], "largest_force_eV_per_A": 0.073}, "notes_on_the_results": {"warnings": ["The joined cell has rearranged, moving an atom of O in HfO₂ by 1.6 Å and an atom of Li in LiAlSi by 3.1 Å, and another search could end elsewhere.", "The crystals have begun to react or mix, and the values include that. These atoms have lost at least half of their shortest bonds to their own crystal, and are bonded to the other: 2 Li of LiAlSi (from Si to O)."]}, "run_times": ["structure search with the learned potential PET-MAD and D3 (231 atoms): 639 s on 16 vCPUs (AMD EPYC).", "r²SCAN+rVV10 potentials and edges of a bulk crystal in our DFT code, 2 runs (3 to 6 atoms): 4 to 9 s each on 16 vCPUs (AMD EPYC, Intel Xeon).", "HSE06 band edges of a bulk crystal in our DFT code, 2 runs (3 to 6 atoms): 5 to 7 s each on 16 vCPUs (AMD EPYC).", "r²SCAN+rVV10 relaxation of a slab in our DFT code, 3 runs (99 to 231 atoms): 84 to 681 s each on 16 vCPUs (AMD EPYC, Intel Xeon).", "r²SCAN+rVV10 single point of a slab in our DFT code, 3 runs (99 to 231 atoms): 52 to 277 s each on 16 vCPUs (AMD EPYC, Intel Xeon)."]}